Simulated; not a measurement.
{"property": "local vibrational modes of a defect", "host": "polar orthorhombic HfO₂", "formula": "HfO2", "defect": "Si on a site of Hf paired with an interstitial O", "symbol": "Si_Hf–O_i", "charge": "0", "space_group_of_the_host": "Pca2_1", "series": ["Local modes of an interstitial O paired with another defect, in polar orthorhombic HfO₂", "Local modes of Si_Hf–O_i in polar orthorhombic HfO₂, by charge", "Local modes of Si_Hf–O_i(0) across hosts"], "method": "Every value is calculated by DFT, and not measured, in the plane-wave PAW program VASP 6.6.1, and is in the meta-GGA r²SCAN unless it's under another method's name. The cell has 96 sites, on the lattice of r²SCAN in our DFT code, with one mean-value k-point, a cutoff of 500 eV and the PAW files Hf_sv_GW, O_GW_new and Si. Each run began with a rough one in PBEsol. The form and spin that it starts from were the lowest at this charge in HSE06, in a search of many sites, shapes and spins in our DFT code, on an earlier build, in which this charge is stable for some Fermi levels. That leaves out states whose carrier spreads into the host's bands. Such a search misses a lower form in about 4% of cases. r²SCAN relaxed that start, and moved each light atom (O#1 and Si#2) by ±0.02 Å along three axes. The other force constants began as the perfect supercell's in r²SCAN, with guessed springs for new bonds. Those that a local mode needs were then calculated, by further moves along it, until at least 95% of it lay along calculated moves. That analysis is by our own code. To compare methods, the screened hybrid HSE06 and the GGAs PBEsol and RPBE were each set to relax the defect in that cell, and to move it there along the highest of those modes, up to three (only the highest of a degenerate set), allowing for a small change in their shape. All keep that one lattice. Each method's own would change its values. There is no dispersion term, spin–orbit coupling, temperature or zero-point expansion of the lattice.", "lab_check": "For modes of heavier atoms, r²SCAN passed a check against 45 measured lines in semiconductors, with none in an oxide. It found no mode for one. Its harmonic values of the rest were 2.0% off on average and 9% at worst, and its changes between defects in one host were 8% off, with the right sign in 269 of the 270 that were over 3%. HSE06 was about 2% off, and PBEsol and RPBE 3 to 4% too low. Over both H and heavier atoms, 45 isotope shifts were 4.6% off. Most of the measured lines were read in abstracts, reviews and tables, and no mode in a gap of the host's bands was among them.", "known_error": "In 95 defects in oxides, nitrides and other crystals with wide gaps, a cell of about twice this size changed local modes by 0.5% on average and 2.6% at most, but for one that relaxed otherwise. A 2×2×2 k-mesh changed those of about 120 defects by 0.2% on average and 3% at most. Harder PAW files at 950 eV changed 115 defects' modes by 0.5% on average and 7% at most. Moving every atom changed three defects' by at most 0.2%. A mode near a band's edge can count as local in one cell and not in another, and one can be missed if it's weakly localised, above all in a gap, or if it lies mostly on a displaced neighbour. Under 1,000 cm⁻¹ HSE06's values, which come from its forces, are now and then rough. ", "definitions": "A local mode here lies outside the perfect crystal's phonon bands (over 1% above their top, or in a gap and 2.5% clear of them), and has at least 30% of its kinetic energy on the light atoms and their neighbours. The defect's other atoms may have modes of their own, which are given apart, and only where they were calculated and lie over 2% above the bands. The point group is that of the atoms within about 3 Å of the defect, to 0.05 Å. Modes that it makes degenerate are given as one, at their mean, since the cell's shape and its k-points can split them, and can lower the point group too. Wavenumbers are harmonic unless they're called anharmonic, and are for each element's commonest isotope. Whether a mode shows in infrared absorption or Raman scattering isn't calculated. A light atom's force constants and own wavenumbers are with every other atom held, along its three principal axes, and aren't lines of a spectrum. Its quartiles are those of the wavenumbers among which its kinetic energy along that axis is shared once all atoms move. Inside the host's bands these are rough, since they rest mostly on the perfect crystal's force constants, and are no sharp lines. A small v is a vacancy.", "notes": ["In the search r²SCAN preferred a somewhat different structure, so in r²SCAN this one may be metastable."], "structure_in_r²SCAN": {"shape": "One O lies between the sites, with 1 O at 1.43 Å, 1 Si at 1.73 Å and 1 Hf at 2.83 Å. One Si lies 0.49 Å from a 7-fold site of Hf, with 6 O at 1.73 to 1.88 Å. Those two atoms are 1.73 Å apart.", "point_group": "C1", "atoms_Å": {"O#1": "0.000 0.000 0.000", "Si#2": "-1.196 0.763 0.988", "O#3": "-0.078 -1.428 0.056", "O#4": "-2.220 1.859 1.961", "O#5": "-1.341 -0.317 2.419", "O#6": "0.193 1.708 1.726", "O#7": "-1.709 1.897 -0.387", "O#8": "-2.531 -0.293 0.182", "Hf#9": "2.119 0.584 -1.787"}, "largest_force_left_eV/Å": 0.007}, "electrons_in_r²SCAN": {"net_spin_μB": 0, "least_gap_within_one_spin_at_the_k_point_eV": 4.46, "energies_of_other_net_spins_above_it_unrelaxed_eV": {"2 μB": 4.34}}, "top_of_the_host's_phonon_bands_in_r²SCAN": "786 cm⁻¹, from the force constants of a perfect cell of 144 sites. Those lack the long-range field of the longest longitudinal optical waves, which may lie higher, or in a gap. Without that field a gap among the optical bands can also close, and a mode in it then isn't listed.", "local_modes": [{"r²SCAN_wavenumber_cm⁻¹": 1027, "degeneracy": 1, "lies": "31% above the host's phonon bands", "motion": "It mainly stretches O#3–O#1.", "shares_of_its_kinetic_energy": {"O#1": 0.53, "O#3": 0.45}, "moves_for_a_longest_of_1": {"O#1": "-0.12 0.99 0.11", "Si#2": "0.09 -0.03 -0.07", "O#3": "0.01 -0.92 -0.03", "O#6": "-0.02 -0.05 -0.04"}, "changes_of_bonds_with_those_moves": {"O#1–O#3": 1.88, "O#1–Si#2": -0.7, "Si#2–O#4": 0.12}, "isotopes_in_r²SCAN": [{"change": "¹⁸O in place of ¹⁶O at O#1", "wavenumber_cm⁻¹": 997, "shift_cm⁻¹": -30.5}, {"change": "¹⁸O in place of ¹⁶O at O#3", "wavenumber_cm⁻¹": 1002, "shift_cm⁻¹": -25.4}], "by_method_cm⁻¹": {"r²SCAN": 1027, "HSE06": 1120, "PBEsol": 1004, "RPBE": 984}, "methods'_range_as_%_of_their_mean": 13.2}], "light_atoms_in_r²SCAN": [{"atom": "O#1", "neighbours_Å": {"O#3": 1.431, "Si#2": 1.729, "Hf#9": 2.833}, "principal_axes": [{"axis": "0.18 -0.97 -0.17", "force_constant_eV/Å²": 38.3, "own_wavenumber_cm⁻¹": 807, "quartiles_cm⁻¹": [400, 1030, 1030]}, {"axis": "0.83 0.25 -0.50", "force_constant_eV/Å²": 17.7, "own_wavenumber_cm⁻¹": 548, "quartiles_cm⁻¹": [390, 520, 680]}, {"axis": "-0.52 0.05 -0.85", "force_constant_eV/Å²": 4.5, "own_wavenumber_cm⁻¹": 277, "quartiles_cm⁻¹": [190, 210, 300]}]}, {"atom": "Si#2", "neighbours_Å": {"O#1": 1.729, "O#4": 1.788, "O#5": 1.799, "O#6": 1.834, "O#7": 1.855, "O#8": 1.884}, "principal_axes": [{"axis": "-0.66 0.45 0.61", "force_constant_eV/Å²": 37.3, "own_wavenumber_cm⁻¹": 602, "quartiles_cm⁻¹": [390, 640, 750]}, {"axis": "0.06 -0.77 0.63", "force_constant_eV/Å²": 21.4, "own_wavenumber_cm⁻¹": 456, "quartiles_cm⁻¹": [360, 430, 510]}, {"axis": "0.75 0.45 0.48", "force_constant_eV/Å²": 16.5, "own_wavenumber_cm⁻¹": 401, "quartiles_cm⁻¹": [300, 380, 430]}]}], "bonds_by_method_Å": {"O#1–O#3": {"r²SCAN": 1.431, "HSE06": 1.403, "PBEsol": 1.427, "RPBE": 1.443}, "mean from Si#2 to O#1 and O#4": {"r²SCAN": 1.758, "HSE06": 1.754, "PBEsol": 1.769, "RPBE": 1.765}}, "host_crystal": {"primitive_cell_Å": ["0.0000 5.0301 0.0000", "0.0000 0.0000 5.0588", "5.2461 0.0000 0.0000"], "supercell_matrices": {"96 sites": [[0, 0, 2], [1, 2, 0], [-2, 0, 1]]}}, "run_times": ["r²SCAN relaxation, force constants and local modes, in VASP, in the small cell (97 atoms): 6,718 s on 32 vCPUs (AMD EPYC).", "HSE06 relaxation and displacements, in VASP, in the small cell (97 atoms): 9,328 s on 32 vCPUs (AMD EPYC).", "PBEsol relaxation and displacements, in VASP, in the small cell (97 atoms): 821 s on 16 vCPUs (AMD EPYC).", "RPBE relaxation and displacements, in VASP, in the small cell (97 atoms): 1,808 s on 16 vCPUs (Intel Xeon).", "r²SCAN single point at another spin, in VASP, in the small cell (97 atoms): 556 s on 32 vCPUs (AMD EPYC)."]}